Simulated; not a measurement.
{"property": "nucleation of a metal on a surface: a small cluster, flat against heaped", "metal": "Zn", "atoms": 6, "substrate": "bare TaC(100)", "series": ["Zn clusters on bare TaC(100), by the number of atoms", "Clusters of 6 atoms on bare TaC(100), by the metal", "Clusters of 6 Zn atoms, by the substrate"], "slab": "The slab was cut from the bulk crystal, with 4 atomic layers. The lowest 2 are held at the bulk's places. Its cell has 104 atoms. ", "method": "Plane-wave PAW DFT, with a dipole correction, a 3×3 k-mesh and 0.15 eV of Gaussian smearing, from which the energies are extrapolated to none. r²SCAN+rVV10 (cutoff 450 eV) chose the structures. RPBE (420 eV) and PBEsol (420 eV) relaxed those again wherever they give a value, with no wider search. All are on r²SCAN+rVV10's lattice. In the DFT code each final energy had a search for lower electronic states with collinear spins, which doesn't try every magnetic order. There is no spin–orbit, zero-point or thermal term, and no vibrations were calculated. The free atom is in each method's lowest state, which needn't be the real atom's.", "search": "The learned potentials PET-MAD-S v1.6.0 and PET-OMat-S v1.0.0 (with D3) and a third one relaxed 490 random, grown and altered starts, and any that split or came within 4.3 Å of its periodic image was dropped. r²SCAN+rVV10 at 450 eV on a 2×2 k-mesh shifted off Γ began to relax 22 of their low structures, and went on with 8, of which 4 had the full settings. A potential also chose some of the relaxations' steps, but every structure here ends on DFT's own forces (at most 0.06 eV/Å, or 0.08 in the other relaxed methods).", "definitions": "A cluster is heaped if an atom sits on top of others, or stands over 1.2 Å above one and clearly further from the slab, so an upright one counts. Any other is called flat, and can be tilted, puckered or even three-dimensional. Either may be a saddle. One under which a bond of the slab has parted counts apart, as reacted. Reactions, alloying and defects weren't searched for. But for their difference, the energies are of the lower of flat and heaped, and a positive binding is a gain.", "known_errors": "This method missed our own marks against measurements. In r²SCAN+rVV10, dimers' binding on metals had a median error of 47% (0.09 eV; always guessing the measured median gives 34%), too strong in 6 of 14, with the right sign in 10 of 11 changes over 0.1 eV. Lone atoms' binding, nearly all on metals, had a median error of 26% (0.53 eV; always guessing the measured median gives 15%), too strong in 21 of 26, with the right sign in 48 of 62 changes over 0.1 eV. Whether the flat cluster of six is the lower gave the observed wetting in 50 of 59 pairs, and wrongly said 'wets' in 9 and 'does not wet' in 0, while guessing that metals alone are wetted gets 50. No nitride, silica or passivated face was among these. A search of twice the effort from another seed, on 25 random pairs of this sort, ended over 0.1 eV lower for 8 of 129 structures and as much higher for 1 (by at most 1.2 eV, or 11% of that one's binding against free atoms). It found 6 forms that the first hadn't, and missed 3. With a denser mesh (and a metal one layer thicker) or a wider sheet, the binding per atom of 12 clusters of four against free atoms moved by at most 0.09 eV (2%). Heaped less flat moved by at most 0.11 eV (10% of its mean size), but for one case whose new search missed the lowest heap, by 2.0 eV.", "doubts": ["Some of these results are doubtful; see the notes after them."], "energies_eV": {"heaped less flat, for the whole cluster (positive if flat is lower)": {"r²SCAN+rVV10": 0.22, "RPBE": 0.15, "PBEsol": 0.15}, "binding per atom, against lone adatoms": {"r²SCAN+rVV10": 0.61, "RPBE": 0.35, "PBEsol": 0.58}, "binding of the last atom, against a lone adatom": {"r²SCAN+rVV10": 0.65, "RPBE": 0.41, "PBEsol": 0.56}, "energy per atom over the bulk metal": {"r²SCAN+rVV10": 0.37, "RPBE": 0.3, "PBEsol": 0.35}, "binding per atom, against free atoms": {"r²SCAN+rVV10": 1.31, "RPBE": 0.44, "PBEsol": 1.23}, "binding against two clusters, of 4 and 2 atoms": {"r²SCAN+rVV10": 0.64, "RPBE": 0.51, "PBEsol": 0.61}, "binding against two clusters, of 3 and 3 atoms": {"r²SCAN+rVV10": 0.75, "RPBE": 0.8, "PBEsol": 0.66}}, "agreement_on_the_sign": {"heaped less flat, for the whole cluster (positive if flat is lower)": "all 3 methods agree", "binding per atom, against lone adatoms": "all 3 methods agree"}, "structures_in_r²SCAN+rVV10": {"surface_cell_ang": [[11.35, 0.0], [0.0, 11.35]], "flat": {"shape": "planar", "raised_atoms": 0, "distances_between_neighbours_ang": [2.6, 2.61, 2.61, 2.61, 2.61, 2.62], "each_atom's_nearest_in_the_slab_ang": ["C 2.16", "C 2.16", "C 2.17", "C 2.17", "C 2.16", "C 2.16"], "heights_over_the_clean_slab's_highest_atom_but_H_ang": [2.03, 2.04, 2.04, 2.04, 2.03, 2.04], "largest_move_of_a_slab_atom_but_H_ang": 0.1, "bader_charge_e": 0.42, "atoms'_Hirshfeld_moments_muB": [0.0, 0.0, 0.0, 0.0, 0.0, 0.0], "moment_of_the_cell_muB": 0.0, "work_function_eV": 4.37, "binding_within_the_cluster_lifted_off_and_frozen_eV": 0.63, "binding_of_that_frozen_cluster_to_the_slab_eV": 7.25, "distance_to_its_periodic_image_ang": 5.7, "atoms_from_its_middle_ang": ["Zn -1.60 1.08 0.00", "Zn 0.32 2.84 0.00", "Zn 2.48 1.37 0.00", "Zn -2.48 -1.38 0.00", "Zn 1.60 -1.08 -0.01", "Zn -0.32 -2.84 0.00"], "nearest_slab_atoms_ang": ["C -0.42 -3.49 -2.06", "C 1.30 -0.86 -2.14", "C 0.43 3.50 -2.05", "C -1.29 0.87 -2.14", "C -3.06 -1.73 -2.06", "C 3.07 1.74 -2.05", "Ta 0.86 1.30 -2.27", "Ta -0.85 -1.28 -2.27", "Ta 1.78 -3.07 -2.15", "Ta -3.51 0.45 -2.15", "Ta -1.77 3.08 -2.15", "Ta 3.52 -0.44 -2.15", "Ta -2.62 -3.92 -2.14", "Ta 2.63 3.93 -2.15"]}, "heaped": {"shape": "three-dimensional", "raised_atoms": 1, "distances_between_neighbours_ang": [2.43, 2.44, 2.51, 2.56, 2.56, 2.6, 2.61, 2.7, 2.72], "each_atom's_nearest_in_the_slab_ang": ["C 2.09", "C 2.06", "C 2.13", "C 2.08", "Ta 3.84", "C 2.14"], "heights_over_the_clean_slab's_highest_atom_but_H_ang": [2.02, 2.01, 2.03, 2.01, 3.65, 2.05], "largest_move_of_a_slab_atom_but_H_ang": 0.07, "bader_charge_e": 0.55, "atoms'_Hirshfeld_moments_muB": [0.0, 0.0, 0.0, 0.0, 0.0, 0.0], "moment_of_the_cell_muB": 0.0, "work_function_eV": 4.32, "binding_within_the_cluster_lifted_off_and_frozen_eV": 1.4, "binding_of_that_frozen_cluster_to_the_slab_eV": 6.26, "distance_to_its_periodic_image_ang": 5.1, "atoms_from_its_middle_ang": ["Zn 1.91 1.00 -0.28", "Zn -1.67 0.51 -0.29", "Zn -0.59 -3.62 -0.27", "Zn -0.15 2.62 -0.28", "Zn 0.12 0.73 1.35", "Zn 0.38 -1.25 -0.24"], "nearest_slab_atoms_ang": ["C -2.04 0.36 -2.31", "C -0.27 3.01 -2.33", "C 2.37 1.24 -2.30", "C -1.17 -4.00 -2.28", "C 0.62 -1.39 -2.36", "Ta 1.10 -3.57 -2.44", "Ta 0.16 0.78 -2.49", "Ta -1.63 -1.83 -2.44", "Ta 2.83 -0.96 -2.43", "Ta -2.49 2.58 -2.42", "Ta 1.94 3.46 -2.43", "Ta -0.70 -6.17 -2.41"]}}, "lone_adatom": {"binding_against_the_free_atom_eV": {"r²SCAN+rVV10": 0.7, "RPBE": 0.1, "PBEsol": 0.65}, "in_r²SCAN+rVV10": {"each_atom's_nearest_in_the_slab_ang": ["C 2.34"], "heights_over_the_clean_slab's_highest_atom_but_H_ang": [2.12], "largest_move_of_a_slab_atom_but_H_ang": 0.05, "bader_charge_e": -0.03, "atoms'_Hirshfeld_moments_muB": [0.0], "moment_of_the_cell_muB": 0.0, "work_function_eV": 3.87}}, "free_atom's_unpaired_electrons": {"r²SCAN+rVV10": 0.0, "RPBE": 0.0, "PBEsol": 0.0}, "bulk_metal_cohesive_energy_eV": {"r²SCAN+rVV10": 1.69, "RPBE": 0.74, "PBEsol": 1.58}, "clean_slab_in_r²SCAN+rVV10": {"work_function_eV": 3.57}, "other_runs": "Those of the lone adatom, the clean slab and the other references are in this pair's record of two atoms, and each smaller cluster's in its own.", "notes_on_the_results": {"doubts": ["With 5 and 6 Zn a learned potential gave a lower structure that came too near its periodic image, such as an endless chain, so a larger cell may hold a lower and longer shape."]}, "run_times": ["relaxations with a learned potential, and not DFT, 5 runs (110 atoms): 1 to 26 s each on one shared H100.", "search for a cluster's structures on the learned potential PET-MAD-S v1.6.0 (110 atoms): 396 s on 8 vCPUs (Intel Xeon).", "search for a cluster's structures on the learned potential PET-OMat-S v1.0.0 (110 atoms): 556 s on 8 vCPUs (AMD EPYC).", "r²SCAN+rVV10 points of a first look at a cluster, in the DFT code, 9 runs (110 atoms): 12 to 18 s each on one H100.", "r²SCAN+rVV10 points of a first look at a cluster (first steps chosen on PET-OMat-S v1.0.0, corrected to them), in the DFT code, 7 runs (110 atoms): 18 to 37 s each on one H100.", "r²SCAN+rVV10 points of a first look at a cluster (first steps chosen on PET-MAD-S v1.6.0, corrected to them), in the DFT code, 6 runs (110 atoms): 20 to 48 s each on one H100.", "r²SCAN+rVV10 points that relax a cluster (first steps chosen on PET-MAD-S v1.6.0, corrected to them), in the DFT code, 2 runs (110 atoms): 18 s each on one H100.", "r²SCAN+rVV10 points that relax a cluster, in the DFT code (110 atoms): 12 s on one H100.", "r²SCAN+rVV10 points that relax a cluster (first steps chosen on PET-OMat-S v1.0.0, corrected to them), in the DFT code (110 atoms): 18 s on one H100.", "r²SCAN+rVV10 points that relax a cluster, with the search for lower states (first steps chosen on PET-MAD-S v1.6.0, corrected to them), in the DFT code, 2 runs (110 atoms): 62 to 63 s each on one H100.", "r²SCAN+rVV10 points that relax a cluster, with the search for lower states, in the DFT code, 2 runs (110 atoms): 50 to 55 s each on one H100.", "RPBE points that relax a cluster, with the search for lower states (first steps chosen on PET-MAD-S v1.6.0, corrected to them), in the DFT code (110 atoms): 49 s on one H100.", "PBEsol points that relax a cluster, with the search for lower states (first steps chosen on PET-MAD-S v1.6.0, corrected to them), in the DFT code (110 atoms): 49 s on one H100.", "r²SCAN+rVV10 single points of a cluster lifted off its slab, with the search for lower states, in the DFT code, 2 runs (6 atoms): 19 to 20 s each on one H100.", "RPBE points that relax a cluster, with the search for lower states, in the DFT code (110 atoms): 36 s on one H100.", "PBEsol points that relax a cluster, with the search for lower states, in the DFT code (110 atoms): 33 s on one H100."]}